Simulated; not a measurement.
{"series": "The slip by [1 0 -1] on (0 1 0) in C49 crystals", "what_changes": "the crystal", "about": "These values are gathered from the members' own records, and the series may have further members that aren't given here. A pair of members is compared in the methods that have both. The methods disagree on it if two put it in opposite orders, each by more than any stated margin, and it's otherwise too close to tell if one is within that margin. Signs are counted likewise. A percentage is null where the mean size is within the margin. Agreement between methods doesn't show that they're right.", "quantities": [{"quantity": "the highest energy on the straight path, in mJ/m²", "methods_and_checks": ["r²SCAN relaxed a member in the DFT code, with plane waves and PAW, and any other functional is a single point on that structure, scaled to its own volume but for HSE06 and TASK. The energy of slip hasn't been checked against measurements."], "members": [{"member": "TiSi2", "r2SCAN": 1866.0, "PBEsol": 1835.0, "RPBE": 1598.0, "LDA": 1898.0}, {"member": "ZrSi2", "r2SCAN": 1709.0, "PBEsol": 1715.0, "RPBE": 1511.0, "LDA": 1756.0}, {"member": "HfSi2", "r2SCAN": 1544.0, "PBEsol": 1543.0, "RPBE": 1306.0, "LDA": 1605.0}], "agreement": {"margin": 5.0, "all methods": {"on_each_member's_sign": {"agree": 3, "disagree": 0}, "on_each_pair's_order": {"agree": 3, "disagree": 0}}, "PBEsol against r2SCAN": {"on_each_member's_sign": {"agree": 3, "disagree": 0}, "on_each_pair's_order": {"agree": 3, "disagree": 0}, "mean_difference": -8.67, "mean_absolute_difference_as_percent_of_the_mean_size": 0.7, "mean_absolute_difference_in_changes_between_members_as_percent_of_their_mean_size": 11.5}, "RPBE against r2SCAN": {"on_each_member's_sign": {"agree": 3, "disagree": 0}, "on_each_pair's_order": {"agree": 3, "disagree": 0}, "mean_difference": -235.0, "mean_absolute_difference_as_percent_of_the_mean_size": 13.8, "mean_absolute_difference_in_changes_between_members_as_percent_of_their_mean_size": 21.7}, "LDA against r2SCAN": {"on_each_member's_sign": {"agree": 3, "disagree": 0}, "on_each_pair's_order": {"agree": 3, "disagree": 0}, "mean_difference": 46.7, "mean_absolute_difference_as_percent_of_the_mean_size": 2.7, "mean_absolute_difference_in_changes_between_members_as_percent_of_their_mean_size": 9.0}}}, {"quantity": "the highest energy on the path that relaxes sideways, in mJ/m²", "methods_and_checks": ["r²SCAN relaxed a member in the DFT code, with plane waves and PAW, and any other functional is a single point on that structure, scaled to its own volume but for HSE06 and TASK. The energy of slip hasn't been checked against measurements."], "members": [{"member": "TiSi2", "r2SCAN": 1794.0, "PBEsol": 1746.0, "RPBE": 1527.0, "LDA": 1802.0}, {"member": "HfSi2", "r2SCAN": 1490.0, "PBEsol": 1477.0, "RPBE": 1253.0, "LDA": 1536.0}], "agreement": {"margin": 5.0, "all methods": {"on_each_member's_sign": {"agree": 2, "disagree": 0}, "on_each_pair's_order": {"agree": 1, "disagree": 0}}, "PBEsol against r2SCAN": {"on_each_member's_sign": {"agree": 2, "disagree": 0}, "on_each_pair's_order": {"agree": 1, "disagree": 0}, "mean_difference": -30.5, "mean_absolute_difference_as_percent_of_the_mean_size": 1.9, "mean_absolute_difference_in_changes_between_members_as_percent_of_their_mean_size": 11.5}, "RPBE against r2SCAN": {"on_each_member's_sign": {"agree": 2, "disagree": 0}, "on_each_pair's_order": {"agree": 1, "disagree": 0}, "mean_difference": -252.0, "mean_absolute_difference_as_percent_of_the_mean_size": 15.3, "mean_absolute_difference_in_changes_between_members_as_percent_of_their_mean_size": 9.9}, "LDA against r2SCAN": {"on_each_member's_sign": {"agree": 2, "disagree": 0}, "on_each_pair's_order": {"agree": 1, "disagree": 0}, "mean_difference": 27.0, "mean_absolute_difference_as_percent_of_the_mean_size": 1.6, "mean_absolute_difference_in_changes_between_members_as_percent_of_their_mean_size": 12.5}}}]}